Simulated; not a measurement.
{"series": "Adsorption of compounds of C on bare C54-TiSi₂(001)", "what_changes": "the ligands", "about": "These values are gathered from the members' own records, and the series may have further members that aren't given here. A pair of members is compared in the methods that have both. The methods disagree on it if two put it in opposite orders, each by more than any stated margin, and it's otherwise too close to tell if one is within that margin. Signs are counted likewise. A percentage is null where the mean size is within the margin. Agreement between methods doesn't show that they're right.", "quantities": [{"quantity": "adsorption energy, in eV", "methods_and_checks": ["Plane-wave PAW DFT, with one adsorbate in a periodic slab's cell. A learned potential proposed the poses, r²SCAN+rVV10 relaxed the best, and the other functionals took its lowest structure, which they relaxed again on metals and left as it was elsewhere, so another form may be lower in them. Each value is for the lowest structure found in which the adsorbate stays whole, counted from the clean slab and the free adsorbate, and is negative for binding. A member that reacted in every start, or in effect in its lowest structure, is missing. Reactions weren't searched for and no barrier was calculated, so a member with no remark on a lower product may be only metastable too. Members can also differ in their cell, as each one's coverage shows, and unlike surfaces in their slab's thickness and in how fully they're ended."], "members": [{"member": "CH4", "note": "0.6 per nm²; C partly bonded to the surface's Ti at 2.78 Å; counted from a metastable form of the clean slab; its class is unchecked against measurements", "r²SCAN+rVV10": -0.32, "rev-vdW-DF2": -0.28, "optB88-vdW": -0.31}, {"member": "CH3F", "note": "0.6 per nm²; F bonded to the surface's Ti at 2.19 Å; counted from a metastable form of the clean slab; its class is unchecked against measurements", "r²SCAN+rVV10": -0.72, "rev-vdW-DF2": -0.62, "optB88-vdW": -0.68, "RPBE": -0.22}, {"member": "CH2F2", "note": "0.6 per nm²; F bonded to the surface's Ti at 2.22 Å; counted from a metastable form of the clean slab; its class is unchecked against measurements", "r²SCAN+rVV10": -0.62, "rev-vdW-DF2": -0.52, "optB88-vdW": -0.58}, {"member": "CHF3", "note": "0.6 per nm²; F bonded to the surface's Ti at 2.29 Å; counted from a metastable form of the clean slab; its class is unchecked against measurements", "r²SCAN+rVV10": -0.5, "rev-vdW-DF2": -0.4, "optB88-vdW": -0.48}, {"member": "CF4", "note": "0.6 per nm²; F bonded to the surface's Ti at 2.42 Å; counted from a metastable form of the clean slab; its class is unchecked against measurements", "r²SCAN+rVV10": -0.31, "rev-vdW-DF2": -0.23, "optB88-vdW": -0.3}], "agreement": {"margin": 0.05, "all methods": {"on_each_member's_sign": {"agree": 5, "disagree": 0}, "on_each_pair's_order": {"agree": 9, "disagree": 0, "too_close_to_tell": 1}}, "rev-vdW-DF2 against r²SCAN+rVV10": {"on_each_member's_sign": {"agree": 5, "disagree": 0}, "on_each_pair's_order": {"agree": 9, "disagree": 0, "too_close_to_tell": 1}, "mean_difference": 0.084, "mean_absolute_difference_as_percent_of_the_mean_size": 17.0, "mean_absolute_difference_in_changes_between_members_as_percent_of_their_mean_size": 12.5}, "optB88-vdW against r²SCAN+rVV10": {"on_each_member's_sign": {"agree": 5, "disagree": 0}, "on_each_pair's_order": {"agree": 9, "disagree": 0, "too_close_to_tell": 1}, "mean_difference": 0.024, "mean_absolute_difference_as_percent_of_the_mean_size": 4.9, "mean_absolute_difference_in_changes_between_members_as_percent_of_their_mean_size": 8.0}}}]}